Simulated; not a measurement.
{"step": "CHC(C)OH* → CHC(C)O* + H*", "face": "Cu(111)", "method": "r²SCAN+rVV10 single points in two plane-wave PAW programs, our DFT code and VASP 6.6.1 (at 600 eV, mostly on its GW or hard potentials, with real-space projectors and from a rough start in RPBE), on a saddle and the minima on its two sides, as rev-vdW-DF2 made them from a learned potential's path. They share the slab of 64 atoms, the k-mesh and the smearing. Both values are without spin, so that they can be compared. rev-vdW-DF2 found no moment at the saddle, though r²SCAN may have a lower, magnetic state. The minima needn't be the lowest states of the reactants and products, and a star marks what is adsorbed. This tests the programs, and says nothing of the functional's own error.", "bonded": {"before": "C to 3 Cu (×2); C to 1 Cu", "top": "C to 3 Cu; C to 1 Cu; C to 2 Cu; H to 1 Cu", "after": "C to 3 Cu (×2); H to 3 Cu"}, "top_above_the_minimum_before_it_eV": {"our DFT code": 1.792, "VASP": 1.782, "difference": "0.010 eV, 0.6% of their mean size"}, "top_above_the_minimum_after_it_eV": {"our DFT code": 0.963, "VASP": 0.952, "difference": "0.011 eV, 1.1% of their mean size"}, "run_times": ["r²SCAN+rVV10 single point on a slab in our DFT code, with a search for lower electronic states, 3 runs (70 atoms): 228 to 252 s each on 16 vCPUs (AMD EPYC, Intel Xeon)."]}